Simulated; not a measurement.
{"material": "I4/mcm W₂B(101) on F-43m ZnTe(110)", "family": "metals on semiconductors and insulators", "design": {"substrate": "ZnTe", "film": "W2B", "fit": 1}, "method": "One abrupt interface between two stoichiometric slabs in vacuum, at 0 K, with the film strained to the substrate. Indices are on the axes of each space group's standard setting. Each crystal was relaxed beforehand in r²SCAN+rVV10 in VASP. The learned potential PET-MAD ranked its faces and endings, and with D3 chose the arrangement, and but for magnetic metals and some other magnets set the film's thinning and inner displacements and each slab's far face, which DFT holds as they are. r²SCAN+rVV10 in our DFT code (PAW, 480 eV, dipole correction) relaxed up to 6 Å on each side of the interface, and the same atoms of each slab alone, for up to three pairs of endings. The values are those of the pair with the highest work of separation less the cost of its two cuts, which is the potential's less what the bare slabs gain in DFT. Band edges are those of the unstrained bulk crystals in HSE06, plus any spin–orbit shift from r²SCAN in VASP, lined up by the atoms' potentials in each slab's middle, and followed to the interface along any field there.", "check_against_measurements": {"summary": "The barriers were compared with published measurements on 249 pairs, whatever face was measured and with a pair's two barriers related by its measured gap, and were 0.45 eV off for electrons and 0.53 for holes (root mean square), with the largest misses on wide gaps. Their differences between two substrates under one metal beat predicting none, though for electrons only narrowly without the gaps of over 5 eV, but those between two metals on one substrate didn't: they were 0.44 eV off against 0.38, though 70% of those measured at 0.2 eV or more had the right sign. The works were compared with those of 62 pairs, mostly from liquid drops on ceramics or glass and then raised by 28% (the median by which the solid metals' calculated surface energies exceed their liquids' measured surface tensions), and were 0.76 J/m² too high on average, most of all on nitrides, SiC and diamond, and their differences were worse than predicting none (1.04 against 0.54 J/m²). The dipole is unchecked. Where two metals' barriers were calculated to differ by 0.65 eV or more, the measured difference was typically a third of that, so a ranking of metals is the calculation's, and may not hold in real contacts. The 25 electron barriers that were calculated at 0.6 eV or less, with 1.5 eV or more for holes, were 0.5 eV too low on average. About a fifth of the library was added after this comparison: most of its magnets, ordered alloys and semimetals, every crystal of over 24 atoms, and those with Pr, Nd or a noble gas. Eleven electron barriers with those metals, seven of them Cr's, were then 0.77 eV off, or 0.43 without Cr on BN, which was 2.2 eV too low. Three more were stopped unfinished.", "properties": {"electron barrier": {"bar": "missed, with an error in a change of substrate of 0.63 eV, against a bar of 0.40 and 1.31 for predicting no change", "least_change_taken_as_resolved": "0.65 eV"}, "hole barrier": {"bar": "missed, with an error in a change of substrate of 0.80 eV, against a bar of 0.40 and 1.71 for predicting no change", "least_change_taken_as_resolved": "0.8 eV"}}, "failed": {"a barrier's change between two metals on one substrate": "an error of 0.44 eV, against a bar of 0.40 and 0.38 for predicting no change", "work of separation": "an error in a change of 1.04 J/m², against a bar of 0.45 and 0.54 for predicting no change"}}, "known_limit": "Against measurements of liquid metals on crystals with a gap, this method's works of separation did worse than predicting no change. They are those of ideal, clean faces, and can be many times the measured ones, above all on diamond, SiC and nitrides. Our DFT code often warns that a k-mesh, which is shifted off Γ, lacks the crystal's symmetry. For 107 bulk crystals with that warning, the HSE06 gaps were within 0.1 eV of VASP's. Its effect on the slabs is untested.", "warnings": ["Nothing tests how far the two crystals would react in time, or whether this interface could be grown. Other faces, endings or oxygen contents can give very different values."], "caution": "Some of these results are doubtful; see the notes after them.", "substrate": {"formula": "ZnTe", "space_group": "F-43m", "lattice_lengths_A": [6.085, 6.085, 6.085], "face": "(110)", "cells_in_the_ending": 1, "outer_planes_before_relaxing": "ZnTe, ZnTe at 2.2 Å", "on_the_relaxed_bare_face": "each element's outermost atom lies at a depth of 0.0 Å for Te and 0.7 Å for Zn", "hse06_gap_eV": 2.03, "r2scan_rvv10_gap_without_spin_orbit_coupling_eV": 1.83, "spin_orbit_coupling_included": true, "bare_ionisation_energy_eV": 5.37, "bare_electron_affinity_eV": 3.34}, "film": {"formula": "W2B", "space_group": "I4/mcm", "lattice_lengths_A": [5.542, 5.542, 4.753], "face": "(101)", "cells_in_the_ending": 1, "outer_planes_before_relaxing": "WB, W at 0.6 Å, WB at 1.9 Å, W at 2.4 Å", "on_the_relaxed_bare_face": "each element's outermost atom lies at a depth of 0.0 Å for W and 0.0 Å for B", "note": "The lattice lengths are the unstrained crystal's, and the bare levels the strained film's.", "bare_work_function_eV": 4.5}, "fit": "4 cells of W₂B(101) on 3 of ZnTe(110), with [10-1] along [1-1-2], in 78.6 Å² and 138 atoms; the film is strained by +2.1% and −4.9% in the plane and +1.2% along its normal", "values": {"electron_barrier_eV": 1.12, "hole_barrier_eV": 0.91, "work_of_separation_J_per_m2": 1.99, "shortest_distance_across_A": 2.11, "interface_dipole_eV": 0.05}, "standard_errors": {}, "definitions": {"electron_barrier_eV": "The substrate's conduction edge less the Fermi level.", "hole_barrier_eV": "The Fermi level less the substrate's valence edge.", "work_of_separation_J_per_m2": "The energy to part the interface into two relaxed slabs, with the film still strained.", "shortest_distance_across_A": "The shortest distance between an atom of the substrate and one of the film.", "interface_dipole_eV": "How far joining raises the film's levels against the substrate's, from where a common vacuum level puts them."}, "search": ["the learned potential PET-MAD, with D3's dispersion, relaxed 32 placings, and has a work of separation of 1.94 J/m² for this one", "ZnTe ends, before relaxing and in one cell of its face, in ZnTe, ZnTe at 2.2 Å", "W₂B ends, before relaxing and in one cell of its face, in WB, W at 0.6 Å, WB at 1.9 Å, W at 2.4 Å"], "other_endings": [], "bonding": "shortest distance across 2.11 Å (B–Zn, the film's atom first); contacts within 1.17 times their covalent radii and 0.7 Å of both atoms' shortest: B–Zn 3.8 per nm² at 2.11–2.28 Å, W–Zn 8.9 per nm² at 2.65–2.87 Å, W–Te 10.2 per nm² at 2.73–2.97 Å", "structure": {"cell_A": [[4.303, 6.085, 0.0], [-8.606, 6.085, 0.0], [0.0, 0.0, 44.8]], "symbols": "Zn Te Zn Te Zn Te Zn Te Zn Te Zn Te Zn Te Zn Te Zn Te Zn Te Zn Te Zn Te Zn Te Zn Te Zn Te Zn Te Zn Te Zn Te Zn Te Zn Te Zn Te Zn Te Zn Te Zn Te Zn Te Zn Te Zn Te W B W W B W W B W W B W W B W W B W W B W W B W W B W W B W W B W W B W W B W W B W W B W W B W W B W W B W W B W W B W W B W W B W W B W W B W W B W W B W W B W W B W", "substrate_atoms": 54, "positions_from_the_learned_potential_A": [[-4.31, 5.62, 7.89], [-2.15, 10.49, 7.17], [-2.15, 9.14, 9.43], [-4.31, 7.61, 9.53], [-4.3, 12.16, 11.68], [-2.15, 10.63, 11.63], [-2.15, 9.13, 13.8], [-4.3, 7.61, 13.8], [-4.3, 6.09, 15.95], [-2.15, 10.65, 15.95], [-2.15, 9.13, 18.1], [-4.3, 7.61, 18.1], [-4.3, 6.21, 20.35], [-6.4, 4.59, 20.27], [-2.23, 9.28, 22.49], [-4.2, 7.55, 22.72], [-2.77, 7.84, 25.31], [-6.83, 5.19, 24.42], [-4.31, 11.7, 7.89], [2.15, 4.4, 7.17], [2.15, 3.06, 9.43], [-0.0, 1.53, 9.53], [0.0, 6.07, 11.68], [2.15, 4.55, 11.63], [-6.45, 9.13, 13.8], [-0.0, 1.52, 13.8], [0.0, 0.0, 15.95], [2.15, 4.56, 15.95], [2.15, 3.04, 18.1], [-0.0, 1.52, 18.1], [-4.31, 12.05, 20.15], [2.13, 4.54, 20.26], [-6.37, 8.96, 22.27], [-0.07, 1.55, 22.19], [-0.39, 1.17, 24.7], [1.88, 4.18, 24.51], [-0.01, 5.62, 7.89], [-2.15, 4.4, 7.17], [-2.15, 3.06, 9.43], [-0.0, 7.61, 9.53], [-4.3, 6.07, 11.68], [-2.15, 4.55, 11.63], [-2.15, 3.04, 13.8], [0.0, 7.61, 13.8], [-0.0, 6.09, 15.95], [-2.15, 4.56, 15.95], [-2.15, 3.04, 18.1], [-0.0, 7.61, 18.1], [-0.01, 6.1, 20.25], [-2.19, 4.65, 20.16], [-2.26, 2.92, 22.05], [-0.1, 7.58, 22.45], [-0.17, 6.08, 24.64], [-2.17, 4.31, 24.33], [-7.57, 6.92, 37.63], [-5.34, 7.19, 37.61], [-5.82, 4.88, 37.23], [-3.84, 6.31, 36.07], [-4.41, 8.57, 35.6], [-6.39, 7.24, 35.39], [-5.83, 5.03, 34.14], [-3.51, 9.81, 33.9], [-4.05, 7.5, 33.57], [-6.35, 7.33, 32.33], [-6.9, 5.02, 32.04], [-4.58, 5.25, 31.76], [-4.02, 7.6, 30.5], [-6.02, 6.26, 30.28], [-2.24, 10.06, 29.93], [-4.53, 5.39, 28.7], [-5.04, 7.69, 28.29], [-7.04, 6.29, 28.14], [-2.15, 10.12, 26.86], [-4.26, 8.76, 26.73], [-4.89, 6.41, 26.34], [-3.27, 3.88, 37.63], [-1.04, 4.15, 37.61], [-1.51, 1.84, 37.23], [0.46, 3.27, 36.07], [-0.11, 5.53, 35.6], [-2.09, 4.2, 35.39], [-1.53, 1.99, 34.14], [0.79, 6.77, 33.9], [0.25, 4.45, 33.57], [-2.04, 4.28, 32.33], [-2.59, 1.98, 32.04], [-0.28, 2.21, 31.76], [0.28, 4.55, 30.5], [-1.72, 3.22, 30.28], [2.07, 7.01, 29.92], [-0.23, 2.35, 28.71], [-0.74, 4.65, 28.28], [-2.73, 3.25, 28.11], [2.11, 7.12, 26.84], [0.08, 5.74, 26.8], [-0.37, 3.51, 26.29], [-3.27, 8.44, 37.63], [-1.04, 8.71, 37.61], [-1.51, 6.41, 37.23], [0.46, 7.83, 36.07], [-4.41, 4.01, 35.6], [-2.09, 8.76, 35.39], [-1.53, 6.55, 34.14], [-3.51, 5.25, 33.9], [-4.05, 2.93, 33.57], [-2.04, 8.85, 32.33], [-2.59, 6.54, 32.04], [-0.28, 6.78, 31.76], [-4.01, 3.04, 30.51], [-1.72, 7.79, 30.27], [-2.23, 5.49, 29.92], [-0.24, 6.9, 28.71], [-0.73, 9.21, 28.39], [-2.76, 7.79, 28.13], [-2.26, 5.58, 26.79], [-4.2, 4.23, 26.74], [-0.36, 8.09, 26.44], [1.03, 5.4, 37.63], [3.27, 5.67, 37.61], [-5.82, 9.45, 37.23], [-3.84, 10.88, 36.07], [-0.11, 0.96, 35.6], [2.21, 5.72, 35.39], [-5.83, 9.6, 34.14], [0.79, 2.2, 33.9], [-8.35, 5.98, 33.57], [2.26, 5.8, 32.33], [1.71, 3.5, 32.04], [-4.58, 9.82, 31.76], [-8.32, 6.08, 30.5], [2.58, 4.74, 30.28], [-6.53, 8.53, 29.92], [-4.53, 9.95, 28.71], [3.57, 6.16, 28.3], [1.57, 4.76, 28.13], [-6.5, 8.66, 26.82], [0.11, 1.19, 26.78], [-4.72, 11.06, 26.32]], "relaxed_positions_A": [[-4.31, 5.62, 7.89], [-2.15, 10.49, 7.17], [-2.15, 9.14, 9.43], [-4.31, 7.61, 9.53], [-4.3, 12.16, 11.68], [-2.15, 10.63, 11.63], [-2.15, 9.13, 13.8], [-4.3, 7.61, 13.8], [-4.3, 6.09, 15.95], [-2.15, 10.65, 15.95], [-2.15, 9.13, 18.1], [-4.3, 7.61, 18.1], [-4.28, 6.23, 20.36], [-6.39, 4.6, 20.26], [-2.21, 9.34, 22.53], [-4.17, 7.57, 22.68], [-2.73, 7.81, 25.31], [-6.78, 5.23, 24.47], [-4.31, 11.7, 7.89], [2.15, 4.4, 7.17], [2.15, 3.06, 9.43], [-0.0, 1.53, 9.53], [0.0, 6.07, 11.68], [2.15, 4.55, 11.63], [-6.45, 9.13, 13.8], [0.0, 1.52, 13.8], [0.0, 0.0, 15.95], [2.15, 4.56, 15.95], [2.15, 3.04, 18.1], [0.0, 1.52, 18.1], [-4.31, 12.06, 20.18], [2.14, 4.52, 20.27], [-6.37, 8.93, 22.31], [-0.08, 1.54, 22.22], [-0.38, 1.14, 24.75], [1.89, 4.13, 24.56], [-0.01, 5.62, 7.89], [-2.15, 4.4, 7.17], [-2.15, 3.06, 9.43], [-0.0, 7.61, 9.53], [-4.3, 6.07, 11.68], [-2.15, 4.55, 11.63], [-2.15, 3.04, 13.8], [0.0, 7.61, 13.8], [0.0, 6.09, 15.95], [-2.15, 4.56, 15.95], [-2.15, 3.04, 18.1], [0.0, 7.61, 18.1], [0.0, 6.09, 20.26], [-2.19, 4.66, 20.14], [-2.26, 2.94, 22.04], [-0.1, 7.62, 22.4], [-0.16, 6.11, 24.61], [-2.12, 4.25, 24.35], [-7.59, 6.89, 37.7], [-5.36, 7.16, 37.68], [-5.83, 4.85, 37.3], [-3.86, 6.28, 36.14], [-4.43, 8.53, 35.67], [-6.41, 7.21, 35.46], [-5.85, 5.0, 34.21], [-3.53, 9.77, 33.97], [-4.07, 7.46, 33.64], [-6.36, 7.29, 32.4], [-6.91, 4.98, 32.11], [-4.6, 5.22, 31.82], [-4.02, 7.54, 30.55], [-6.02, 6.23, 30.32], [-2.23, 10.03, 29.99], [-4.56, 5.35, 28.75], [-5.05, 7.66, 28.33], [-7.05, 6.26, 28.17], [-2.19, 10.08, 26.89], [-4.26, 8.73, 26.73], [-4.84, 6.4, 26.39], [-3.29, 3.84, 37.7], [-1.05, 4.11, 37.68], [-1.53, 1.81, 37.3], [0.45, 3.23, 36.14], [-0.12, 5.49, 35.67], [-2.11, 4.16, 35.46], [-1.54, 1.95, 34.21], [0.77, 6.73, 33.97], [0.24, 4.42, 33.64], [-2.06, 4.25, 32.4], [-2.61, 1.94, 32.11], [-0.3, 2.18, 31.82], [0.28, 4.49, 30.56], [-1.72, 3.17, 30.33], [2.07, 6.97, 29.97], [-0.26, 2.29, 28.75], [-0.77, 4.59, 28.35], [-2.76, 3.21, 28.16], [2.08, 7.05, 26.92], [0.07, 5.74, 26.78], [-0.37, 3.48, 26.38], [-3.29, 8.41, 37.7], [-1.05, 8.68, 37.68], [-1.53, 6.37, 37.3], [0.45, 7.8, 36.14], [-4.43, 3.97, 35.67], [-2.11, 8.73, 35.46], [-1.54, 6.52, 34.21], [-3.53, 5.21, 33.97], [-4.07, 2.9, 33.64], [-2.06, 8.81, 32.4], [-2.61, 6.51, 32.11], [-0.3, 6.74, 31.82], [-4.02, 2.98, 30.56], [-1.73, 7.75, 30.32], [-2.24, 5.44, 29.99], [-0.27, 6.84, 28.75], [-0.76, 9.16, 28.44], [-2.77, 7.76, 28.18], [-2.26, 5.52, 26.83], [-4.24, 4.18, 26.78], [-0.36, 8.04, 26.48], [1.02, 5.37, 37.7], [3.25, 5.63, 37.68], [-5.83, 9.41, 37.3], [-3.86, 10.84, 36.14], [-0.12, 0.93, 35.67], [2.2, 5.68, 35.46], [-5.85, 9.56, 34.21], [0.77, 2.17, 33.97], [-8.37, 5.94, 33.64], [2.24, 5.77, 32.4], [1.69, 3.46, 32.11], [-4.6, 9.78, 31.82], [-8.33, 6.03, 30.55], [2.59, 4.71, 30.32], [-6.52, 8.51, 29.97], [-4.54, 9.9, 28.74], [3.58, 6.11, 28.36], [1.54, 4.74, 28.17], [-6.51, 8.64, 26.86], [0.11, 1.18, 26.8], [-4.72, 11.05, 26.38]], "largest_force_eV_per_A": 0.025}, "notes_on_the_results": {"warnings": ["The joined cell has rearranged, moving an atom of Zn in ZnTe by 2.5 Å, and another search could end elsewhere.", "The crystals have begun to react or mix, and the values include that. These atoms have lost at least half of their shortest bonds to their own crystal, and are bonded to the other: 1 Zn of ZnTe (from Te to B)."]}, "run_times": ["structure search with the learned potential PET-MAD and D3 (138 atoms): 243 s on 16 vCPUs (AMD EPYC).", "r²SCAN+rVV10 potentials and edges of a bulk crystal in our DFT code (2 atoms): 4 s on 16 vCPUs (AMD EPYC).", "HSE06 band edges of a bulk crystal in our DFT code (2 atoms): 26 s on 16 vCPUs (Intel Xeon).", "r²SCAN+rVV10 relaxation of a slab in our DFT code, 3 runs (54 to 138 atoms): 35 to 413 s each on 16 vCPUs (AMD EPYC, Intel Xeon).", "r²SCAN+rVV10 single point of a slab in our DFT code, 3 runs (54 to 138 atoms): 35 to 280 s each on 16 vCPUs (AMD EPYC)."]}